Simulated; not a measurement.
{"material": "amorphous Si₆₄Sc₂₂La₁₄ oxynitride with 27% N", "family": "silicate, aluminate and oxynitride glasses", "design": {"Al": 0, "Mg": 0, "Sr": 0, "La": 14, "Y": 0, "Sc": 22, "Ta": 0, "Ti": 0, "nitrogen": 27}, "nominal_atomic_percent": {"Si": 24.58, "Sc": 8.45, "La": 5.38, "O": 44.96, "N": 16.63}, "method": "One small cell of this glass, which a learned potential quenched from the melt. r²SCAN in the DFT code relaxed the atoms without spin, in a cell whose volume the potential had set, and HSE06 was run on the result. A gap lies between a cell's highest filled and lowest empty levels at Γ, so tail and defect states count. The formation energy is from the elements' crystals and O₂ and N₂ molecules, with no correction. The quench is many orders of magnitude faster than any real melt's, and the glass has no hydrogen or pores, so a deposited film may be denser or lighter. This composition may crystallise, unmix or lose nitrogen when it is really melted.", "check_against_measurements": "None of these values has been checked against measurements.", "atoms_in_the_cell": {"La": 4, "N": 13, "O": 35, "Sc": 7, "Si": 19}, "shows_crystalline_order": false, "formation_energy_ev_per_atom": -2.638, "r2scan_gap_ev": 3.301, "hse06_gap_ev": 4.433, "relaxation": {"converged": true, "steps": 8, "energy_change_ev": -0.112, "largest_force_left_ev_per_angstrom": 0.016}, "structure_from_the_learned_potential": {"cubic_cell_side_angstrom": 10.08, "positions_angstrom": {"La": [[9.04, 7.08, 4.341], [3.777, 6.205, 2.514], [1.691, 0.835, 0.475], [4.557, 2.619, 1.933]], "N": [[4.032, 2.358, 6.141], [5.221, 5.05, 5.939], [8.333, 9.882, 8.354], [2.527, 9.715, 3.169], [0.749, 8.647, 5.245], [5.881, 8.7, 0.081], [0.268, 6.227, 9.478], [4.843, 4.876, 0.869], [9.747, 7.697, 1.94], [1.529, 6.726, 7.023], [4.847, 3.296, 8.757], [6.659, 1.378, 9.872], [0.992, 9.557, 7.976]], "O": [[6.705, 6.987, 5.135], [4.7, 0.572, 8.177], [1.599, 5.75, 1.767], [7.426, 9.075, 2.521], [7.219, 2.12, 4.545], [4.973, 6.352, 8.653], [9.23, 5.062, 1.637], [7.504, 3.881, 9.278], [6.408, 6.723, 1.995], [1.143, 1.329, 4.893], [6.709, 2.152, 7.208], [3.23, 6.74, 4.85], [2.418, 2.029, 8.293], [0.777, 5.547, 4.454], [7.449, 6.499, 9.494], [4.628, 9.214, 5.218], [9.065, 7.802, 6.908], [2.551, 4.454, 5.922], [7.996, 5.231, 6.592], [9.754, 10.013, 3.34], [4.088, 0.667, 0.58], [1.881, 2.687, 1.688], [7.651, 9.79, 5.739], [0.551, 4.307, 7.71], [9.317, 2.916, 3.551], [2.802, 5.075, 8.946], [6.419, 8.145, 7.565], [9.634, 1.644, 9.288], [4.958, 1.005, 3.603], [6.933, 3.31, 2.154], [9.02, 0.162, 0.935], [9.695, 1.705, 6.771], [7.501, 4.787, 4.159], [3.952, 4.027, 3.764], [4.828, 8.571, 2.65]], "Sc": [[8.765, 5.219, 8.383], [9.054, 1.221, 4.91], [7.065, 5.054, 1.025], [1.477, 2.691, 6.609], [4.907, 7.312, 5.989], [5.803, 1.084, 5.64], [0.736, 4.016, 2.642]], "Si": [[1.252, 9.891, 4.225], [9.839, 0.601, 7.955], [4.089, 3.926, 5.409], [4.371, 4.892, 9.336], [0.698, 8.28, 6.893], [6.794, 5.365, 5.545], [7.84, 8.904, 7.091], [8.246, 0.773, 9.729], [6.5, 2.738, 8.678], [4.118, 9.689, 3.695], [6.189, 8.291, 1.781], [3.988, 2.089, 7.833], [1.947, 5.971, 5.519], [6.192, 7.389, 9.05], [1.376, 5.596, 8.375], [0.164, 6.312, 1.086], [7.727, 3.291, 3.543], [9.025, 9.154, 2.111], [5.327, 0.243, 9.697]]}}, "structure_relaxed_by_dft": {"cubic_cell_side_angstrom": 10.08, "positions_angstrom": {"La": [[9.084, 7.1, 4.375], [3.778, 6.225, 2.503], [1.671, 0.814, 0.549], [4.573, 2.619, 1.932]], "N": [[4.029, 2.346, 6.122], [5.215, 5.044, 5.922], [8.339, 9.891, 8.346], [2.535, 9.728, 3.148], [0.775, 8.656, 5.252], [5.861, 8.691, 0.077], [0.265, 6.209, 9.474], [4.858, 4.876, 0.849], [9.744, 7.705, 1.911], [1.551, 6.734, 7.033], [4.831, 3.287, 8.744], [6.639, 1.38, 9.869], [0.997, 9.54, 8.017]], "O": [[6.69, 6.99, 5.134], [4.688, 0.58, 8.172], [1.6, 5.765, 1.766], [7.427, 9.087, 2.515], [7.232, 2.125, 4.547], [4.958, 6.357, 8.619], [9.249, 5.074, 1.651], [7.478, 3.871, 9.297], [6.417, 6.732, 2.006], [1.133, 1.334, 4.86], [6.723, 2.158, 7.206], [3.236, 6.732, 4.846], [2.399, 2.048, 8.257], [0.798, 5.548, 4.459], [7.437, 6.488, 9.508], [4.594, 9.2, 5.228], [9.084, 7.822, 6.903], [2.553, 4.452, 5.937], [7.969, 5.263, 6.617], [9.772, 9.982, 3.34], [4.072, 0.662, 0.582], [1.877, 2.693, 1.682], [7.635, 9.788, 5.754], [0.547, 4.315, 7.687], [9.33, 2.929, 3.538], [2.792, 5.074, 8.962], [6.433, 8.121, 7.56], [9.636, 1.635, 9.291], [4.981, 0.995, 3.634], [6.938, 3.328, 2.161], [9.011, 0.174, 0.937], [9.719, 1.683, 6.773], [7.513, 4.788, 4.173], [3.922, 4.015, 3.76], [4.835, 8.58, 2.647]], "Sc": [[8.753, 5.174, 8.38], [9.058, 1.2, 4.924], [7.039, 5.066, 1.035], [1.474, 2.693, 6.588], [4.891, 7.293, 5.99], [5.815, 1.075, 5.633], [0.754, 4.044, 2.635]], "Si": [[1.271, 9.891, 4.216], [9.858, 0.588, 7.971], [4.076, 3.919, 5.409], [4.363, 4.885, 9.321], [0.725, 8.294, 6.908], [6.788, 5.373, 5.543], [7.848, 8.895, 7.102], [8.233, 0.771, 9.719], [6.482, 2.739, 8.671], [4.119, 9.688, 3.701], [6.194, 8.299, 1.792], [3.969, 2.091, 7.812], [1.962, 5.975, 5.529], [6.188, 7.375, 9.039], [1.369, 5.593, 8.374], [0.17, 6.315, 1.073], [7.743, 3.297, 3.548], [9.023, 9.154, 2.103], [5.303, 0.245, 9.692]]}}, "run_times": ["a learned potential's quench at 7 K/ps in LAMMPS, 4 melts to a run, 4 runs (401 atoms): 4,277 to 4,994 s each on 4 vCPUs (AMD EPYC, Intel Xeon).", "a learned potential's quench of 6 small cells in LAMMPS (78 atoms): 323 s on 4 vCPUs (AMD EPYC).", "r²SCAN relaxation, 6 runs (78 to 81 atoms): 35 to 72 s each on 16 vCPUs (AMD EPYC, Intel Xeon).", "r²SCAN single point, 6 runs (78 to 81 atoms): 5 to 10 s each on 16 vCPUs (AMD EPYC).", "HSE06 single point, 6 runs (78 to 81 atoms): 11 to 25 s each on 16 vCPUs (AMD EPYC)."]}